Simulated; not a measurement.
{"film": "amorphous In–Ga–Zn oxide (In:Ga:Zn = 2:3:1)", "defect": "one F in place of an O", "series": "F atoms in place of O in amorphous In–Ga–Zn oxide (In:Ga:Zn = 2:3:1), from site to site", "method": "Plane-wave PAW DFT in our DFT code, at the one k-point (¼, ¼, ¼) and at the film's own fixed lattice. r²SCAN found the structures, with the middle of a smooth cutoff at 330 eV in the searches and then at 540 eV. HSE06, DD-PBE0 and HISS are single points at those structures, at 510 eV. DD-PBE0 has 1/ε∞ = 0.282 of exact exchange, by the film's calculated ε∞, and HISS is a double range-separated hybrid. An even number of electrons was relaxed without spin, and then tested for a lower magnetic state in r²SCAN, but not in the hybrids. \"HSE06, relaxed\" is no single point, but has each structure converged again in HSE06. At each charge DFT relaxed starting structures about the site. Where a first round of those gave a form of the wanted sort, with an even number of electrons, a learned potential proposed more. The lowest form of that sort was taken, which needn't be the lowest in the cell. Where hops were searched, it then settled, step by step, into any lower minimum that it reaches with its charge kept, either over less than 0.2 eV or, if that minimum is no hop away, by a way no higher than its lowest hop. The film wasn't annealed about it. At +1 it's the ion F⁻ at the chosen O's site, or within 2.5 Å of it. At −1, r²SCAN searched for a form that traps two further electrons on metals, of which one lies within 4.2 Å of that site or of the ion. Where there is none, or the level (+1/−1) lies over the conduction edge, it's a shallow donor as far as this search shows, and any such trap is at most metastable. Its starts had the ion at or beside its site, so that form and level are for an ion that has had no time to diffuse away. Parting into a neutral vacancy and a distant ion is often lower, and is estimated apart, where both were calculated. That adds the vacancy's formation energy to that of the added ion that is its cell's lowest in r²SCAN, with no interaction or barrier. Charge 0 wasn't searched, since all three traps of one electron that we tested gave it to the band in a larger cell. A hop moves the defect by over 1.5 Å, or changes which anions are bonded to each other. It keeps its charge all the way, and in r²SCAN has a barrier back of at least 0.15 eV. Ways on which the charge leaves for a band weren't aimed at, and don't count. A move of under 2.5 Å counts only if the ion both loses a metal and gains one. Changing places with an O was hardly searched. A hop may only cross the void that it's in, and leaving that can take several times as much, so the lowest doesn't show how mobile it is. Its hops were aimed at places between the film's atoms. Most leave its own site vacant, though an O may move in. Those by way of a second vacancy, which may be far lower, weren't searched. A hop's barrier is r²SCAN's highest saddle over the start, with no zero-point energy or correction for images. Where it has several, those within 0.1 eV of that one were tested too, and some lower ones, as where its prefactor is large. Its rate adds the waiting time over any of them that lengthens the wait by a quarter or more in some method. An untested one may still be the slowest. A rate is along that one way, and counts no time in any minimum but the start. A hop's end may fall further. A single hop may be undone, so these aren't the activation energies of diffusion. Climbing-image nudged elastic bands (NEBs) ran towards the likeliest neighbouring minima. A saddle was sought at each hump, and any that converged was relaxed down both sides, until saddles, or NEBs with no hump, joined the two ends, or a few rounds had run. The lowest hops found are given, with each sort of end in turn. Rates are from harmonic transition-state theory with quantum modes and no thermal expansion, times Skodje and Truhlar's tunnelling factor for a parabolic barrier. A prefactor is one saddle's rate divided by exp(−barrier/kT), so it includes the zero-point energy, which the barrier leaves out. Every method's rate has r²SCAN's prefactor, in which any other mode within 15 cm⁻¹ of zero counts as 15. The modes are the whole cell's, at the lower cutoff. Structures and charges are r²SCAN's. A way that was still unjoined after a few rounds of NEBs was dropped, unless those put it under every joined hop, in which case more were run. In, Ga and Zn count as bonded to O, F or N within 2.65, 2.35 and 2.5 Å, and to Cl within 0.35 more. Two anions are bonded within 2.1 Å, or 2.3 with Cl. A metal's count of O leaves out an added O₂. Its bond to O is broken or made if it passes that length by 0.15 Å on both sides.", "film's_making": "The film is modelled by 8 cubic, periodic and stoichiometric cells of 174 atoms, with no surface and no hydrogen of their own. A learned potential cooled each from a melt, at 10 K/ps from 1,900 to 700 K, at no pressure. r²SCAN relaxed the cells to zero pressure, though a cube keeps a shear stress of about 1 GPa, and aged them: it put a vacancy (neutral, and +2) or a proton at each O, or a hydride beside each metal atom, relaxed, undid that and relaxed again, and kept any form that was over 0.04 eV lower with no O–O or metal–metal bond. A wider search can still find lower ones. A sputtered or ALD film isn't made so, and its structure may differ.", "known_errors": "At 14 sites of seven such defects in two compositions, r²SCAN's search was repeated with about twice the starts and paths. Two, of F and Cl in an O's place, found lower starts and hadn't ended. Of the others' 14 lowest barriers, eight stayed within 0.05 eV, and six fell, by 3 to 23%, so a lower hop is often missed. Converged again in cells four times as large, in r²SCAN at the lower cutoff, 13 barriers moved by 0.06 eV (root mean square; 4% of their mean), and one of them by about 20%. Another, which moves 26 atoms, didn't converge there. At the same structures, 94 r²SCAN barriers, none of them O₂'s, differed in VASP by 0.05 eV (root mean square; 4% of their mean), and the oxide ion's by 9%. Against the RPA at the same structures, 131 barriers of F, Cl, N₂ and the oxide ion differed by 8% in r²SCAN, 4% in HSE06, 5% in DD-PBE0 and 14% in HISS (root mean squares, over their mean of 1.3 eV). These defects' prefactors weren't tested, and nor was the harmonic approximation.", "lab_check": "We know of no measured barrier or rate that is surely this defect's, so these values are unchecked.", "cell": {"atoms": "In24 Ga36 Zn12 O102", "side_Å": 12.95, "film's_density_g/cm³": 5.81}, "site": "cell 3, site 127 (InGa2Zn), an O that was chosen at random, apart from its cell's others", "charges": [{"charge": "+1", "start": {"it_is": "a fluoride ion", "its_anions": [{"atom": "F", "its_metals_(and_how_many_O_each_has)": "Ga at 1.94 Å (4 O), In at 2.26 Å (5 O), Zn at 2.32 Å (4 O)", "Bader_charge_e": -0.8}]}, "search": "36 relaxations at neighbouring places, 32 NEBs and 35 saddles, some of which may be the same", "hops": [{"hop": "F moves to another place", "its_move_Å": 3.57, "its_metals": {"kept": "none", "lost": "InGaZn", "gained": "GaZn"}, "from_its_site_at_the_start_and_the_end_Å": [0.6, 4.1], "an_O_ends_within_1_Å_of_where_it_was": false, "saddles_on_the_way": 2, "film's_change": {"furthest_move": "F by 3.57 Å", "move_over_0.5_Å": "1 F and 1 Ga", "bonds_broken": "1 Ga–O", "bonds_made": "1 Zn–O"}, "saddle": {"its_unstable_mode_moves_most": "F", "its_anions": [{"atom": "F", "its_metals_(and_how_many_O_each_has)": "Ga at 2.01 Å (4 O), Zn at 2.08 Å (4 O)", "Bader_charge_e": -0.81}], "atoms_within_3.5_Å_of_the_moving_F_xyz": "F 0.00 0.00 0.00; Ga -0.52 1.25 -1.48; Zn 1.34 -1.35 0.85; O -1.26 2.07 0.17; O -0.04 -0.37 -2.46; O 0.20 -2.80 -0.06; O 2.49 -1.22 -0.89; In -0.94 -2.17 -1.72; O 0.59 -1.11 2.67; Ga 1.77 -0.67 -2.50; Ga -2.71 1.26 1.01; Ga -0.26 3.09 1.33; O 2.98 1.56 -0.26; O 0.61 2.66 -2.01; O -2.13 1.31 -2.41", "imaginary_wavenumber_cm⁻¹": 77}, "end": {"it_is": "a fluoride ion", "its_anions": [{"atom": "F", "its_metals_(and_how_many_O_each_has)": "Ga at 1.83 Å (3 O), Zn at 2.17 Å (4 O)", "Bader_charge_e": -0.78}]}, "end_over_the_start_eV": {"r²SCAN": 1.56, "HSE06": 1.5, "DD-PBE0": 1.5, "HISS": 1.47, "HSE06, relaxed": 1.5}, "barrier_eV": {"r²SCAN": 2.0, "HSE06": 2.01, "DD-PBE0": 2.03, "HISS": 2.08, "HSE06, relaxed": 2.02}, "barrier's_range_across_methods": {"eV": 0.08, "percent_of_their_mean": 4}, "zero-point_change_eV": 0.0, "other_saddles_that_slow_it": [{"over_r²SCAN's_highest_eV": {"r²SCAN": -0.07, "HSE06": -0.07, "DD-PBE0": -0.08, "HISS": -0.13}, "imaginary_wavenumber_cm⁻¹": 87, "zero-point_change_eV": 0.01, "prefactor_THz": {"100 °C": 1.9, "250 °C": 2.2, "400 °C": 2.3}}], "rates": {"100 °C": {"prefactor_THz": 3.7, "log10_of_the_rate_per_second": {"r²SCAN": -14.5, "HSE06": -14.6, "DD-PBE0": -14.8, "HISS": -15.5, "HSE06, relaxed": -14.7}, "range_in_decades": 1.0}, "250 °C": {"prefactor_THz": 4.0, "log10_of_the_rate_per_second": {"r²SCAN": -6.8, "HSE06": -6.9, "DD-PBE0": -7.0, "HISS": -7.5, "HSE06, relaxed": -7.0}, "range_in_decades": 0.7}, "400 °C": {"prefactor_THz": 4.2, "log10_of_the_rate_per_second": {"r²SCAN": -2.5, "HSE06": -2.6, "DD-PBE0": -2.7, "HISS": -3.0, "HSE06, relaxed": -2.7}, "range_in_decades": 0.5}}, "notes": ["Its rates count the other saddle given too, while the barrier and the prefactor beside them are those of r²SCAN's highest alone. A height over it is from single points at both saddles, as the search left them, with spin tested only at a narrow gap. Relaxed HSE06 takes HSE06's."]}], "barriers_of_the_other_hops_that_were_found,_in_r²SCAN_at_the_lower_cutoff_eV": [2.09, 2.53, 2.77, 2.88, 2.99, 3.7, 3.83], "notes": ["While its hops were searched, it settled 0.31 eV under the first search's lowest form, in r²SCAN, and they start from there.", "r²SCAN's search also met a minimum 0.41 eV under the start, with the defect 3.4 Å away and 6 of the atoms moved by over 0.5 Å."]}], "note_on_the_runs": "A run of rough relaxations has up to four, with the time of all and the steps of the longest.", "run_times": ["rough r²SCAN relaxations of a search, in our DFT code, 10 runs (174 atoms): 356 to 3,806 s each on 4 vCPUs (AMD EPYC, AMD EPYC 9755, Intel Xeon).", "rough r²SCAN bands, with their saddles and descents, in our DFT code, 32 runs (174 atoms): 279 to 7,498 s each on 4 vCPUs (AMD EPYC, AMD EPYC 9755, Intel Xeon).", "r²SCAN saddle search and single point, in our DFT code (174 atoms): 294 s on 8 vCPUs (AMD EPYC 9755).", "single points in HSE06, DD-PBE0, HISS, with the search for lower states, in our DFT code, 2 runs (174 atoms): 40 to 54 s each on one H100.", "HSE06 saddle search and single point, in our DFT code (174 atoms): 32 s on one H100.", "r²SCAN relaxation and single point, in our DFT code (174 atoms): 309 s on 8 vCPUs (AMD EPYC 9755).", "HSE06 relaxation and single point, in our DFT code (174 atoms): 25 s on one H100.", "the whole cell's rough r²SCAN force constants, by finite differences, in our DFT code, 3 runs (174 atoms): 217 to 253 s each on one H100.", "single points in r²SCAN, HSE06, DD-PBE0, HISS, with the search for lower states, in our DFT code, 2 runs (174 atoms): 45 to 83 s each on one H100."]}